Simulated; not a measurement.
{"formula": "Ca2Ir2Ge2B", "space_group": "C2/m", "property": "orbital make-up of the electronic states", "method": {"name": "r²SCAN, with Löwdin's projections of the states", "program": "our DFT code", "known_error": "In our tests on 61 crystals, our DFT code and VASP agreed within 0.05 eV on a centre and 1 point on a share nine times in ten, but another choice of orbitals often changes a share by 10 to 60% of itself, and typically moves a centre by 0.1 eV, or by 0.3 for an early metal's d and 0.7 for a metal's p."}, "notes": ["Our DFT code projects the states on free atoms' orbitals, made orthogonal by Löwdin's method, and our own script averages over energy, so counts and shares are approximate.", "A shell's centre is the mean energy of the middle 80% of its filled states, over all its element's atoms, and its marks are the means around their 10% and 90% points. Its count includes its share of the bonds, so a formally empty shell has one too.", "Energies are from the Fermi level, and states are counted down to −12 eV, or −17 for Ge 4s, Ge 4p and B 2p. A shell may have gaps between its marks, so its centre is a mean and needn't be a level. Weight in a distant band can pull a mark far out, and the centre too.", "Densities of states are of both spins, and are converged to about 5%, except beside narrow peaks and in dips. Those at the Fermi level are averaged over about 0.1 eV, so beside a steep edge they take in its tail.", "The rest of the states lies in shells that aren't named, such as most elements' outer s, or in no orbital, as between the atoms. Most metals' empty p shells aren't projected on, so their neighbours' counts and shares take in part of that weight.", "The empty d shell of Ca is projected on for the shares, and not for the counts.", "The d shell of Ca is wide enough to take in part of the neighbours' states, so its weight at the Fermi level can be too high.", "These states are calculated without spin–orbit coupling, which would split Ir 5d."], "structure": {"cell": {"a": 11.108, "b": 4.248, "c": 7.145, "beta": 129.44}, "sites": [["Ca", "4i", 0.4344, 0, 0.1684], ["Ir", "4i", 0.2044, 0, 0.3116], ["Ge", "4i", 0.1561, 0, 0.6044], ["B", "2a", 0, 0, 0]], "relaxed_in": "r²SCAN", "starting_structure": "a guess, made by putting other elements into another crystal's structure, and relaxing or resizing it with learned potentials"}, "values": {"filled_shells": {"Ir 5d": {"electrons_per_atom": 8.1, "centre_eV": -3.69, "lower_mark_eV": -6.0, "upper_mark_eV": -1.7}, "Ge 4s": {"electrons_per_atom": 1.5, "centre_eV": -9.21, "lower_mark_eV": -10.9, "upper_mark_eV": -3.3}, "Ge 4p": {"electrons_per_atom": 3.2, "centre_eV": -3.61, "lower_mark_eV": -6.3, "upper_mark_eV": -1.1}, "B 2p": {"electrons_per_atom": 2.6, "centre_eV": -3.81, "lower_mark_eV": -5.5, "upper_mark_eV": -1.3}}, "states_at_the_fermi_level_per_eV_per_atom": 0.25, "mean_states_per_eV_per_atom_in_ranges_from_the_fermi_level": {"−1.5 to 0 eV": 0.33, "−0.3 to 0 eV": 0.18, "0 to 0.3 eV": 0.38, "0 to 1.5 eV": 0.36}, "shares_at_the_fermi_level_percent": {"Ir 5d": 30, "Ca 3d": 25, "Ge 4p": 22, "B 2p": 8, "Ge 4s": 3, "the rest": 13}, "states_at_the_fermi_level_per_eV_per_atom_of_its_element": {"Ca 3d": 0.21, "Ir 5d": 0.26, "Ge 4s": 0.026, "Ge 4p": 0.19, "B 2p": 0.13}}, "ground_state": {"method": "r²SCAN", "program": "our DFT code", "energy_above_hull_meV_per_atom": 0, "magnetic_order": "none"}, "notes_on_the_results": {"notes": ["Within 1.5 eV of the Fermi level the density of states, per eV and atom and averaged over about 0.1 eV, is highest (0.56) at −1.30 eV. Within 1.5 eV of the Fermi level it is lowest (0.18) at −0.20 eV."]}, "run_times": {"this_property": ["Our DFT code, r²SCAN single point with density of states, 2 runs (7 atoms, 10×10×10 k-mesh, 18×18×18 k-mesh for the density of states): 54 to 55 s each on 16 vCPUs (AMD EPYC).", "Of these, the runs added for the analysis of the shells (methods run: r²SCAN) used 15 vCPU-minutes.", "Of these, the runs added for the analysis of the Fermi level (methods run: r²SCAN) used 14 vCPU-minutes.", "A calculation may also rest on runs that weren't added for it."]}}